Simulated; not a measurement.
{"formula": "La3Cu2Te7", "space_group": "Ama2", "property": "orbital make-up of the electronic states", "method": {"name": "r²SCAN+rVV10, with Löwdin's projections of the states", "program": "our DFT code", "known_error": "In our tests on 61 crystals, our DFT code and VASP agreed within 0.05 eV on a centre and 1 point on a share nine times in ten, but another choice of orbitals often changes a share by 10 to 60% of itself, and typically moves a centre by 0.1 eV, or by 0.3 for an early metal's d and 0.7 for a metal's p."}, "notes": ["Our DFT code projects the states on free atoms' orbitals, made orthogonal by Löwdin's method, and our own script averages over energy, so counts and shares are approximate.", "A shell's centre is the mean energy of the middle 80% of its filled states, over all its element's atoms, and its marks are the means around their 10% and 90% points. Its count includes its share of the bonds, so a formally empty shell has one too.", "Energies are from the Fermi level, and states are counted down to −12 eV, or −17 for La 5d, Te 5s and Te 5p. A shell may have gaps between its marks, so its centre is a mean and needn't be a level. Weight in a distant band can pull a mark far out, and the centre too.", "Densities of states are of both spins, and are converged to about 5%, except beside narrow peaks and in dips. Those at the Fermi level are averaged over about 0.1 eV, so beside a steep edge they take in its tail.", "The rest of the states lies in shells that aren't named, such as most elements' outer s, or in no orbital, as between the atoms. Most metals' empty p shells aren't projected on, so their neighbours' counts and shares take in part of that weight.", "The d shell of La is wide enough to take in part of the neighbours' states, so its weight in the filled states and at the Fermi level can be too high.", "The f shell of La is empty in the free atom, so its count is mixed in from other states, and its weight in the filled states and at the Fermi level depends much on the projection.", "These states are calculated without spin–orbit coupling, which would split Te 5p."], "values": {"filled_shells": {"La 5d": {"electrons_per_atom": 2.0, "centre_eV": null, "lower_mark_eV": null, "upper_mark_eV": -1.0}, "La 4f": {"electrons_per_atom": 0.2, "centre_eV": -1.55, "lower_mark_eV": -4.4, "upper_mark_eV": -0.5}, "Cu 3d": {"electrons_per_atom": 9.8, "centre_eV": -2.25, "lower_mark_eV": -3.3, "upper_mark_eV": -1.1}, "Te 5s": {"electrons_per_atom": 1.7, "centre_eV": -10.91, "lower_mark_eV": -12.0, "upper_mark_eV": -8.5}, "Te 5p": {"electrons_per_atom": 4.4, "centre_eV": -2.5, "lower_mark_eV": -4.4, "upper_mark_eV": -0.8}}, "states_at_the_fermi_level_per_eV_per_atom": 0.073, "mean_states_per_eV_per_atom_in_ranges_from_the_fermi_level": {"−1.5 to 0 eV": 0.76, "−0.3 to 0 eV": 0.13, "0 to 0.3 eV": 0.078, "0 to 1.5 eV": 0.081}, "shares_at_the_fermi_level_percent": {"Te 5p": 70, "Cu 3d": 10, "La 5d": 7, "Te 5s": 5, "La 4f": 5, "the rest": 3}, "states_at_the_fermi_level_per_eV_per_atom_of_its_element": {"La 5d": 0.02, "La 4f": 0.014, "Cu 3d": 0.044, "Te 5s": 0.007, "Te 5p": 0.087}}, "structure": {"cell": {"a": 6.231, "b": 19.845, "c": 11.985}, "sites": [["La", "4b", 0.25, 0.0865, 0], ["La", "4b", 0.25, 0.3547, 0.2372], ["La", "4b", 0.25, 0.357, 0.7601], ["Cu", "4b", 0.25, 0.2229, 0.5762], ["Cu", "4b", 0.25, 0.2629, 1.0005], ["Te", "4a", 0, 0, 0.1982], ["Te", "4a", 0, 0, 0.8016], ["Te", "4b", 0.25, 0.1959, 0.1915], ["Te", "4b", 0.25, 0.1976, 0.8021], ["Te", "4b", 0.25, 0.3446, 0.5005], ["Te", "8c", 0.0018, 0.1267, 0.4998]], "relaxed_in": "r²SCAN+rVV10", "starting_structure": "a guess, made by putting other elements into another crystal's structure, and relaxing or resizing it with learned potentials"}, "ground_state": {"method": "r²SCAN+rVV10", "program": "our DFT code", "energy_above_hull_meV_per_atom": 46, "magnetic_order": "none"}, "notes_on_the_results": {"notes": ["Part of La 5d lies far down, among the s bands, which pull its lower mark down to −9.5 eV, and can pull its centre too, which comes out at −3.01 eV, so neither is given as a value.", "Within 1.5 eV of the Fermi level the density of states, per eV and atom and averaged over about 0.1 eV, is highest (1.39) at −1.25 eV. Within 1.5 eV of the Fermi level it is lowest (0.071) at +0.50 eV."]}, "run_times": {"this_property": ["Our DFT code, r²SCAN+rVV10 single point with density of states (24 atoms, 96 k-points, 539-point k-mesh for the density of states): 6.3 min on 16 vCPUs (Intel Xeon)."]}}